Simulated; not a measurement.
{"material": "R-3m Pt₃Te₄(0001) on Pnnm RuAs₂(010)", "family": "metals on semiconductors and insulators", "design": {"substrate": "RuAs2", "film": "Pt3Te4", "fit": 1}, "method": "One abrupt interface between two stoichiometric slabs in vacuum, at 0 K, with the film strained to the substrate. Indices are on the axes of each space group's standard setting. Each crystal was relaxed beforehand in r²SCAN+rVV10 in VASP. The learned potential PET-MAD ranked its faces and endings, and with D3 chose the arrangement, and but for magnetic metals and some other magnets set the film's thinning and inner displacements and each slab's far face, which DFT holds as they are. r²SCAN+rVV10 in our DFT code (PAW, 480 eV, dipole correction) relaxed up to 6 Å on each side of the interface, and the same atoms of each slab alone, for up to three pairs of endings. The values are those of the pair with the highest work of separation less the cost of its two cuts, which is the potential's less what the bare slabs gain in DFT. Band edges are those of the unstrained bulk crystals in HSE06, plus any spin–orbit shift from r²SCAN in VASP, lined up by the atoms' potentials in each slab's middle, and followed to the interface along any field there.", "check_against_measurements": {"summary": "The barriers were compared with published measurements on 249 pairs, whatever face was measured and with a pair's two barriers related by its measured gap, and were 0.45 eV off for electrons and 0.53 for holes (root mean square), with the largest misses on wide gaps. Their differences between two substrates under one metal beat predicting none, though for electrons only narrowly without the gaps of over 5 eV, but those between two metals on one substrate didn't: they were 0.44 eV off against 0.38, though 70% of those measured at 0.2 eV or more had the right sign. The works were compared with those of 62 pairs, mostly from liquid drops on ceramics or glass and then raised by 28% (the median by which the solid metals' calculated surface energies exceed their liquids' measured surface tensions), and were 0.76 J/m² too high on average, most of all on nitrides, SiC and diamond, and their differences were worse than predicting none (1.04 against 0.54 J/m²). The dipole is unchecked. Where two metals' barriers were calculated to differ by 0.65 eV or more, the measured difference was typically a third of that, so a ranking of metals is the calculation's, and may not hold in real contacts. The 25 electron barriers that were calculated at 0.6 eV or less, with 1.5 eV or more for holes, were 0.5 eV too low on average. About a fifth of the library was added after this comparison: most of its magnets, ordered alloys and semimetals, every crystal of over 24 atoms, and those with Pr, Nd or a noble gas. Eleven electron barriers with those metals, seven of them Cr's, were then 0.77 eV off, or 0.43 without Cr on BN, which was 2.2 eV too low. Three more were stopped unfinished.", "properties": {"electron barrier": {"bar": "missed, with an error in a change of substrate of 0.63 eV, against a bar of 0.40 and 1.31 for predicting no change", "least_change_taken_as_resolved": "0.65 eV"}, "hole barrier": {"bar": "missed, with an error in a change of substrate of 0.80 eV, against a bar of 0.40 and 1.71 for predicting no change", "least_change_taken_as_resolved": "0.8 eV"}}, "failed": {"a barrier's change between two metals on one substrate": "an error of 0.44 eV, against a bar of 0.40 and 0.38 for predicting no change", "work of separation": "an error in a change of 1.04 J/m², against a bar of 0.45 and 0.54 for predicting no change"}}, "known_limit": "Against measurements of liquid metals on crystals with a gap, this method's works of separation did worse than predicting no change. They are those of ideal, clean faces, and can be many times the measured ones, above all on diamond, SiC and nitrides.", "warnings": ["Nothing tests how far the two crystals would react in time, or whether this interface could be grown. Other faces, endings or oxygen contents can give very different values."], "caution": "Some of these results are doubtful; see the notes after them.", "substrate": {"formula": "RuAs2", "space_group": "Pnnm", "lattice_lengths_A": [5.427, 6.193, 2.992], "face": "(010)", "cells_in_the_ending": 1, "outer_planes_before_relaxing": "As, Ru at 0.8 Å, As at 1.7 Å", "on_the_relaxed_bare_face": "each element's outermost atom lies at a depth of 0.0 Å for As and 1.0 Å for Ru", "hse06_gap_eV": 1.0, "r2scan_rvv10_gap_without_spin_orbit_coupling_eV": 0.62, "spin_orbit_coupling_included": true, "bare_ionisation_energy_eV": 5.88, "bare_electron_affinity_eV": 4.89}, "film": {"formula": "Pt3Te4", "space_group": "R-3m", "lattice_lengths_A": [3.997, 3.997, 36.232], "face": "(0001)", "cells_in_the_ending": 1, "outer_planes_before_relaxing": "Te, Pt at 1.2 Å, Pt at 2.7 Å", "on_the_relaxed_bare_face": "each element's outermost atom lies at a depth of 0.0 Å for Te and 1.2 Å for Pt", "note": "The lattice lengths are the unstrained crystal's, and the bare levels the strained film's.", "bare_work_function_eV": 4.77}, "fit": "7 cells of Pt₃Te₄(0001) on 6 of RuAs₂(010), with [1-540] along [103], in 97.4 Å² and 193 atoms; the film is strained by +2.6% and −2.0% in the plane and −0.1% along its normal", "values": {"electron_barrier_eV": 0.02, "hole_barrier_eV": 0.98, "work_of_separation_J_per_m2": 0.65, "shortest_distance_across_A": 2.7, "interface_dipole_eV": -0.14}, "standard_errors": {"electron_barrier_eV": 0.2, "hole_barrier_eV": 0.2, "interface_dipole_eV": 0.2}, "definitions": {"electron_barrier_eV": "The substrate's conduction edge less the Fermi level.", "hole_barrier_eV": "The Fermi level less the substrate's valence edge.", "work_of_separation_J_per_m2": "The energy to part the interface into two relaxed slabs, with the film still strained.", "shortest_distance_across_A": "The shortest distance between an atom of the substrate and one of the film.", "interface_dipole_eV": "How far joining raises the film's levels against the substrate's, from where a common vacuum level puts them.", "standard_errors": "Rough allowances for tied endings, a field in a slab, charge in r²SCAN's bands or a semimetal's gap on the k-mesh. They aren't statistical, and leave out the method's own error."}, "search": ["the learned potential PET-MAD, with D3's dispersion, relaxed 32 placings of 2 pairs of endings, and has a work of separation of 0.82 J/m² for this one", "RuAs₂ ends, before relaxing and in one cell of its face, in As, Ru at 0.8 Å, As at 1.7 Å", "Pt₃Te₄ ends, before relaxing and in one cell of its face, in Te, Pt at 1.2 Å, Pt at 2.7 Å"], "other_endings": ["in the same DFT with Pt₃Te₄ ending in Te, Pt at 1.4 Å, Te at 2.8 Å, which ranks 0.16 J/m² behind: electron barrier 0.02 eV, hole barrier 0.97 eV, dipole −0.26 eV and work of separation 0.50 J/m², with a bare work function of 4.66 eV for Pt₃Te₄ and Te–As nearest across (its joined cell's furthest atom, of Pt, moved 0.24 Å; less sure, for charge in r²SCAN's own bands and states deep in a bare slab's gap)"], "bonding": "shortest distance across 2.70 Å (Te–As, the film's atom first); contacts within 1.17 times their covalent radii and 0.7 Å of both atoms' shortest: Te–As 4.1 per nm² at 2.70–2.94 Å, Te–Ru 2.1 per nm² at 2.94–3.15 Å", "structure": {"cell_A": [[8.975, 5.427, 0.0], [-8.975, 5.427, 0.0], [0.0, 0.0, 48.0]], "symbols": "As Ru As As Ru As As Ru As As Ru As As Ru As As Ru As As Ru As As Ru As As Ru As As Ru As As Ru As As Ru As As Ru As As Ru As As Ru As As Ru As As Ru As As Ru As As Ru As As Ru As As Ru As As Ru As As Ru As As Ru As As Ru As As Ru As As Ru As As Ru As As Ru As As Ru As As Ru As As Ru As As Ru As As Ru As As Ru As As Ru As As Ru As As Ru As As Ru As As Ru As As Ru As As Ru As As Ru As As Ru As As Ru As As Ru As As Ru As As Ru As Te Pt Te Te Pt Pt Te Te Pt Te Te Pt Pt Te Te Pt Te Te Pt Pt Te Te Pt Te Te Pt Pt Te Te Pt Te Te Pt Pt Te Te Pt Te Te Pt Pt Te Te Pt Te Te Pt Pt Te", "substrate_atoms": 144, "positions_from_the_learned_potential_A": [[2.99, 4.52, 6.53], [4.49, 2.79, 7.48], [-5.98, 6.39, 8.19], [4.49, 3.65, 9.66], [-5.98, 5.44, 10.47], [-4.48, 7.2, 11.3], [2.99, 4.5, 12.73], [4.49, 2.71, 13.56], [-5.98, 6.35, 14.38], [4.49, 3.64, 15.83], [-5.98, 5.43, 16.65], [-4.49, 7.22, 17.48], [2.99, 4.5, 18.92], [4.49, 2.71, 19.75], [-5.98, 6.35, 20.58], [4.49, 3.64, 22.02], [-5.98, 5.43, 22.85], [-4.49, 7.22, 23.67], [2.99, 4.51, 25.12], [4.48, 2.75, 25.96], [-5.99, 6.35, 26.75], [4.52, 3.78, 28.22], [-5.98, 5.45, 28.94], [-4.49, 7.19, 29.65], [5.99, 4.52, 6.53], [-1.5, 8.22, 7.48], [-2.98, 6.39, 8.19], [-1.49, 9.08, 9.66], [-2.99, 5.44, 10.47], [-1.49, 7.2, 11.3], [5.98, 4.5, 12.73], [-1.5, 8.14, 13.56], [-2.99, 6.35, 14.38], [-1.5, 9.07, 15.83], [-2.99, 5.43, 16.65], [-1.5, 7.22, 17.48], [5.98, 4.5, 18.92], [-1.5, 8.14, 19.75], [-2.99, 6.35, 20.58], [-1.5, 9.07, 22.02], [-2.99, 5.43, 22.85], [-1.5, 7.22, 23.67], [5.98, 4.51, 25.12], [-1.51, 8.15, 25.94], [-3.0, 6.36, 26.73], [-1.52, 9.11, 28.21], [-2.99, 5.46, 28.9], [-1.55, 7.23, 29.81], [0.0, 4.52, 6.53], [1.5, 2.79, 7.48], [0.01, 0.96, 8.19], [1.5, 3.65, 9.66], [0.01, 0.01, 10.47], [1.5, 1.77, 11.3], [-0.0, 4.5, 12.73], [1.5, 2.71, 13.56], [0.0, 0.93, 14.38], [1.5, 3.64, 15.83], [0.0, 0.0, 16.65], [1.5, 1.79, 17.48], [-0.0, 4.5, 18.92], [1.5, 2.71, 19.75], [0.0, 0.93, 20.58], [1.5, 3.64, 22.02], [0.0, 0.0, 22.85], [1.5, 1.79, 23.67], [-0.0, 4.5, 25.1], [1.5, 2.74, 25.96], [-0.01, 0.92, 26.72], [1.5, 3.78, 28.18], [-0.01, 0.05, 28.9], [1.49, 1.77, 29.67], [0.0, 9.95, 6.53], [1.5, 8.22, 7.48], [0.01, 6.39, 8.19], [1.5, 9.08, 9.66], [0.01, 5.44, 10.47], [1.5, 7.2, 11.3], [0.0, 9.93, 12.73], [1.5, 8.14, 13.56], [-0.0, 6.35, 14.38], [1.5, 9.07, 15.83], [0.0, 5.43, 16.65], [1.5, 7.22, 17.48], [0.0, 9.93, 18.92], [1.5, 8.14, 19.75], [-0.0, 6.35, 20.58], [1.5, 9.07, 22.02], [0.0, 5.43, 22.85], [1.5, 7.22, 23.67], [-0.0, 9.9, 25.09], [1.49, 8.14, 25.93], [-0.01, 6.36, 26.77], [1.47, 9.13, 28.14], [-0.06, 5.48, 28.98], [1.4, 7.28, 29.73], [-5.98, 4.52, 6.53], [-4.49, 2.79, 7.48], [3.0, 6.39, 8.19], [-4.48, 3.65, 9.66], [3.0, 5.44, 10.47], [4.49, 7.2, 11.3], [-5.98, 4.5, 12.73], [-4.49, 2.71, 13.56], [2.99, 6.35, 14.38], [-4.49, 3.64, 15.83], [2.99, 5.43, 16.65], [4.49, 7.22, 17.48], [-5.98, 4.5, 18.92], [-4.49, 2.71, 19.75], [2.99, 6.35, 20.58], [-4.49, 3.64, 22.02], [2.99, 5.43, 22.85], [4.49, 7.22, 23.67], [-5.99, 4.48, 25.09], [4.48, 8.14, 25.92], [2.99, 6.36, 26.8], [-4.49, 3.72, 28.1], [2.97, 5.52, 29.12], [4.5, 7.32, 29.68], [-2.99, 4.52, 6.53], [-1.5, 2.79, 7.48], [5.99, 6.39, 8.19], [-1.49, 3.65, 9.66], [5.99, 5.44, 10.47], [-1.49, 1.77, 11.3], [-2.99, 4.5, 12.73], [-1.5, 2.71, 13.56], [5.98, 6.35, 14.38], [-1.5, 3.64, 15.83], [5.98, 5.43, 16.65], [-1.5, 1.79, 17.48], [-2.99, 4.5, 18.92], [-1.5, 2.71, 19.75], [5.98, 6.35, 20.58], [-1.5, 3.64, 22.02], [5.98, 5.43, 22.85], [-1.5, 1.79, 23.67], [-3.0, 4.48, 25.08], [-1.5, 2.72, 25.9], [5.99, 6.36, 26.79], [-1.51, 3.72, 28.09], [6.04, 5.57, 29.07], [-1.38, 1.91, 29.7], [1.3, 1.48, 41.47], [8.58, 5.33, 40.07], [-0.8, 2.2, 38.69], [1.42, 1.38, 35.99], [-0.29, 10.66, 34.78], [-7.1, 4.36, 33.32], [1.44, 1.29, 32.31], [6.43, 6.14, 41.47], [4.74, 4.55, 40.07], [4.33, 6.85, 38.69], [6.51, 6.06, 35.98], [4.81, 4.47, 34.8], [-1.97, 9.08, 33.4], [6.5, 5.79, 32.06], [-1.26, 4.58, 41.47], [-2.95, 3.0, 40.07], [-3.36, 5.3, 38.69], [-1.23, 4.44, 35.95], [-2.92, 2.88, 34.7], [-0.79, 2.08, 33.28], [-1.04, 4.36, 31.88], [2.58, 5.36, 41.47], [0.89, 3.78, 40.07], [0.48, 6.07, 38.69], [2.61, 5.23, 35.96], [0.92, 3.65, 34.73], [3.14, 2.9, 33.36], [2.75, 5.1, 31.97], [-5.11, 3.81, 41.47], [2.17, 7.65, 40.07], [-7.21, 4.52, 38.69], [-5.06, 3.68, 35.95], [2.23, 7.51, 34.74], [4.36, 6.72, 33.28], [-4.97, 3.58, 31.97], [-3.83, 7.69, 41.47], [-5.52, 6.1, 40.07], [3.05, 2.97, 38.69], [-3.73, 7.58, 35.99], [-5.39, 5.97, 34.75], [-3.23, 5.13, 33.22], [-3.67, 7.49, 32.26], [0.02, 8.46, 41.47], [-1.67, 6.88, 40.07], [-2.08, 9.17, 38.69], [0.08, 8.34, 35.97], [-1.58, 6.72, 34.74], [0.56, 5.93, 33.26], [0.18, 8.24, 32.13]], "relaxed_positions_A": [[2.99, 4.52, 6.53], [4.49, 2.79, 7.48], [-5.98, 6.39, 8.19], [4.49, 3.65, 9.66], [-5.98, 5.44, 10.47], [-4.48, 7.2, 11.3], [2.99, 4.5, 12.73], [4.49, 2.71, 13.56], [-5.98, 6.35, 14.38], [4.49, 3.64, 15.83], [-5.98, 5.43, 16.65], [-4.49, 7.22, 17.48], [2.99, 4.5, 18.92], [4.49, 2.71, 19.75], [-5.98, 6.35, 20.58], [4.49, 3.64, 22.02], [-5.98, 5.43, 22.85], [-4.49, 7.22, 23.67], [3.0, 4.49, 25.12], [4.49, 2.72, 25.97], [-5.98, 6.35, 26.75], [4.51, 3.74, 28.25], [-5.96, 5.44, 28.94], [-4.46, 7.17, 29.7], [5.99, 4.52, 6.53], [-1.5, 8.22, 7.48], [-2.98, 6.39, 8.19], [-1.49, 9.08, 9.66], [-2.99, 5.44, 10.47], [-1.49, 7.2, 11.3], [5.98, 4.5, 12.73], [-1.5, 8.14, 13.56], [-2.99, 6.35, 14.38], [-1.5, 9.07, 15.83], [-2.99, 5.43, 16.65], [-1.5, 7.22, 17.48], [5.98, 4.5, 18.92], [-1.5, 8.14, 19.75], [-2.99, 6.35, 20.58], [-1.5, 9.07, 22.02], [-2.99, 5.43, 22.85], [-1.5, 7.22, 23.67], [5.99, 4.49, 25.12], [-1.5, 8.13, 25.95], [-2.99, 6.33, 26.72], [-1.52, 9.07, 28.23], [-3.0, 5.44, 28.88], [-1.53, 7.2, 29.86], [0.0, 4.52, 6.53], [1.5, 2.79, 7.48], [0.01, 0.96, 8.19], [1.5, 3.65, 9.66], [0.01, 0.01, 10.47], [1.5, 1.77, 11.3], [0.0, 4.5, 12.73], [1.5, 2.71, 13.56], [0.0, 0.93, 14.38], [1.5, 3.64, 15.83], [0.0, 0.0, 16.65], [1.5, 1.79, 17.48], [0.0, 4.5, 18.92], [1.5, 2.71, 19.75], [0.0, 0.93, 20.58], [1.5, 3.64, 22.02], [0.0, 0.0, 22.85], [1.5, 1.79, 23.67], [0.01, 4.49, 25.1], [1.51, 2.71, 25.97], [-0.01, 0.91, 26.73], [1.51, 3.75, 28.22], [-0.01, 0.03, 28.9], [1.49, 1.73, 29.71], [0.0, 9.95, 6.53], [1.5, 8.22, 7.48], [0.01, 6.39, 8.19], [1.5, 9.08, 9.66], [0.01, 5.44, 10.47], [1.5, 7.2, 11.3], [0.0, 9.93, 12.73], [1.5, 8.14, 13.56], [0.0, 6.35, 14.38], [1.5, 9.07, 15.83], [0.0, 5.43, 16.65], [1.5, 7.22, 17.48], [0.0, 9.93, 18.92], [1.5, 8.14, 19.75], [0.0, 6.35, 20.58], [1.5, 9.07, 22.02], [0.0, 5.43, 22.85], [1.5, 7.22, 23.67], [-0.0, 9.89, 25.09], [1.51, 8.13, 25.94], [0.01, 6.35, 26.76], [1.49, 9.09, 28.17], [-0.03, 5.5, 28.97], [1.45, 7.27, 29.81], [-5.98, 4.52, 6.53], [-4.49, 2.79, 7.48], [3.0, 6.39, 8.19], [-4.48, 3.65, 9.66], [3.0, 5.44, 10.47], [4.49, 7.2, 11.3], [-5.98, 4.5, 12.73], [-4.49, 2.71, 13.56], [2.99, 6.35, 14.38], [-4.49, 3.64, 15.83], [2.99, 5.43, 16.65], [4.49, 7.22, 17.48], [-5.98, 4.5, 18.92], [-4.49, 2.71, 19.75], [2.99, 6.35, 20.58], [-4.49, 3.64, 22.02], [2.99, 5.43, 22.85], [4.49, 7.22, 23.67], [-5.98, 4.48, 25.1], [4.49, 8.13, 25.92], [3.0, 6.35, 26.79], [-4.47, 3.66, 28.12], [3.0, 5.5, 29.08], [4.52, 7.3, 29.73], [-2.99, 4.52, 6.53], [-1.5, 2.79, 7.48], [5.99, 6.39, 8.19], [-1.49, 3.65, 9.66], [5.99, 5.44, 10.47], [-1.49, 1.77, 11.3], [-2.99, 4.5, 12.73], [-1.5, 2.71, 13.56], [5.98, 6.35, 14.38], [-1.5, 3.64, 15.83], [5.98, 5.43, 16.65], [-1.5, 1.79, 17.48], [-2.99, 4.5, 18.92], [-1.5, 2.71, 19.75], [5.98, 6.35, 20.58], [-1.5, 3.64, 22.02], [5.98, 5.43, 22.85], [-1.5, 1.79, 23.67], [-2.99, 4.47, 25.08], [-1.49, 2.72, 25.91], [5.99, 6.35, 26.77], [-1.47, 3.69, 28.12], [6.05, 5.54, 29.02], [-1.4, 1.88, 29.76], [1.28, 1.52, 41.51], [8.56, 5.37, 40.11], [-0.82, 2.24, 38.73], [1.4, 1.41, 36.06], [-0.3, 10.69, 34.9], [-7.11, 4.42, 33.4], [1.41, 1.34, 32.38], [6.4, 6.18, 41.51], [4.71, 4.59, 40.11], [4.3, 6.89, 38.73], [6.48, 6.08, 36.04], [4.78, 4.5, 34.86], [-1.97, 9.12, 33.5], [6.46, 5.79, 32.13], [-1.29, 4.62, 41.51], [-2.98, 3.04, 40.11], [-3.39, 5.34, 38.73], [-1.26, 4.46, 35.98], [-2.95, 2.89, 34.76], [-0.83, 2.09, 33.35], [-1.08, 4.37, 31.97], [2.56, 5.4, 41.51], [0.87, 3.82, 40.11], [0.46, 6.11, 38.73], [2.57, 5.26, 35.97], [0.9, 3.65, 34.78], [3.14, 2.94, 33.4], [2.73, 5.12, 31.98], [-5.13, 3.85, 41.51], [2.15, 7.69, 40.11], [-7.23, 4.56, 38.73], [-5.09, 3.72, 35.99], [2.2, 7.54, 34.79], [4.32, 6.75, 33.31], [-5.03, 3.63, 32.01], [-3.85, 7.73, 41.51], [-5.54, 6.14, 40.11], [3.02, 3.01, 38.73], [-3.74, 7.62, 36.05], [-5.4, 6.02, 34.83], [-3.28, 5.15, 33.26], [-3.66, 7.53, 32.3], [-0.01, 8.5, 41.51], [-1.7, 6.92, 40.11], [-2.11, 9.21, 38.73], [0.05, 8.35, 36.04], [-1.6, 6.74, 34.8], [0.54, 5.94, 33.29], [0.15, 8.3, 32.19]], "largest_force_eV_per_A": 0.035}, "notes_on_the_results": {"warnings": ["Alone, the slab of RuAs₂ has states deep in its gap, as a face that isn't fully reconstructed does. Its bare levels, the dipole and the work may therefore be far from a real surface's, and so may the line-up where the crystals hardly bond.", "The Fermi level has reached r²SCAN's own conduction band, whose carriers hold it back, so the barriers are less sure. The edges are read just behind the relaxed atoms."]}, "run_times": ["structure search with the learned potential PET-MAD and D3 (193 atoms): 287 s on 16 vCPUs (AMD EPYC).", "r²SCAN+rVV10 potentials and edges of a bulk crystal in our DFT code (6 atoms): 9 s on 16 vCPUs (AMD EPYC).", "HSE06 band edges of a bulk crystal in our DFT code (6 atoms): 8 s on 16 vCPUs (AMD EPYC).", "r²SCAN+rVV10 relaxation of a slab in our DFT code, 5 runs (49 to 193 atoms): 52 to 952 s each on 16 vCPUs (Intel Xeon).", "r²SCAN+rVV10 single point of a slab in our DFT code, 2 runs (193 atoms): 453 to 603 s each on 60 vCPUs (AMD EPYC, Intel Xeon).", "r²SCAN+rVV10 single point of a slab in our DFT code, 3 runs (49 to 144 atoms): 85 to 490 s each on 16 vCPUs (Intel Xeon)."]}